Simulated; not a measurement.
{"series": "Adsorption of NHx on bare GaN(10-10)", "what_changes": "the number of H", "about": "These values are gathered from the members' own records, and the series may have further members that aren't given here. A pair of members is compared in the methods that have both. The methods disagree on it if two put it in opposite orders, each by more than any stated margin, and it's otherwise too close to tell if one is within that margin. Signs are counted likewise. A percentage is null where the mean size is within the margin. Agreement between methods doesn't show that they're right.", "quantities": [{"quantity": "adsorption energy, in eV", "methods_and_checks": ["Plane-wave PAW DFT, with one adsorbate in a periodic slab's cell. A learned potential proposed the poses, r²SCAN+rVV10 relaxed the best, and the other functionals took its lowest structure, which they relaxed again on metals and left as it was elsewhere, so another form may be lower in them. Each value is for the lowest structure found in which the adsorbate stays whole, counted from the clean slab and the free adsorbate, and is negative for binding. A member that reacted in every start, or in effect in its lowest structure, is missing. Reactions weren't searched for and no barrier was calculated, so a member with no remark on a lower product may be only metastable too. Members can also differ in their cell, as each one's coverage shows, and unlike surfaces in their slab's thickness and in how fully they're ended."], "members": [{"member": "N", "note": "1.0 per nm²; N bonded to the surface's N at 1.28 Å, with 2 Ga–N bonds of the slab opened; the search also met a lower product of a reaction, at -3.33 eV in r²SCAN+rVV10; its class is unchecked against measurements", "r²SCAN+rVV10": -2.36, "rev-vdW-DF2": -2.89, "RPBE-D3": -2.73, "HSE06-D3": -2.25, "ωB97M-V": -1.92}, {"member": "NH2", "note": "1.0 per nm²; N bonded to the surface's Ga at 2.01 Å; its class is unchecked against measurements", "r²SCAN+rVV10": -2.2, "rev-vdW-DF2": -2.15, "RPBE-D3": -1.98, "HSE06-D3": -2.11, "ωB97M-V": -2.11}, {"member": "NH3", "note": "1.0 per nm²; N bonded to the surface's Ga at 2.05 Å, hydrogen-bonded; its class is unchecked against measurements", "r²SCAN+rVV10": -1.65, "rev-vdW-DF2": -1.5, "RPBE-D3": -1.39, "HSE06-D3": -1.62, "ωB97M-V": -1.6}], "agreement": {"margin": 0.05, "all methods": {"on_each_member's_sign": {"agree": 3, "disagree": 0}, "on_each_pair's_order": {"agree": 2, "disagree": 1}}, "rev-vdW-DF2 against r²SCAN+rVV10": {"on_each_member's_sign": {"agree": 3, "disagree": 0}, "on_each_pair's_order": {"agree": 3, "disagree": 0}, "mean_difference": -0.11, "mean_absolute_difference_as_percent_of_the_mean_size": 11.8, "mean_absolute_difference_in_changes_between_members_as_percent_of_their_mean_size": 95.8}, "RPBE-D3 against r²SCAN+rVV10": {"on_each_member's_sign": {"agree": 3, "disagree": 0}, "on_each_pair's_order": {"agree": 3, "disagree": 0}, "mean_difference": 0.0367, "mean_absolute_difference_as_percent_of_the_mean_size": 13.7, "mean_absolute_difference_in_changes_between_members_as_percent_of_their_mean_size": 88.7}, "HSE06-D3 against r²SCAN+rVV10": {"on_each_member's_sign": {"agree": 3, "disagree": 0}, "on_each_pair's_order": {"agree": 3, "disagree": 0}, "mean_difference": 0.0767, "mean_absolute_difference_as_percent_of_the_mean_size": 3.7, "mean_absolute_difference_in_changes_between_members_as_percent_of_their_mean_size": 11.3}, "ωB97M-V against r²SCAN+rVV10": {"on_each_member's_sign": {"agree": 3, "disagree": 0}, "on_each_pair's_order": {"agree": 2, "disagree": 1}, "mean_difference": 0.193, "mean_absolute_difference_as_percent_of_the_mean_size": 9.3, "mean_absolute_difference_in_changes_between_members_as_percent_of_their_mean_size": 54.9}}}]}